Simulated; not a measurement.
{"formula": "CsRbNaP", "space_group": "P-3m1", "property": "orbital make-up of the electronic states", "method": {"name": "r²SCAN+rVV10, with Löwdin's projections of the states", "program": "our DFT code", "known_error": "In our tests on 61 crystals, our DFT code and VASP agreed within 0.05 eV on a centre and 1 point on a share nine times in ten, but another choice of orbitals often changes a share by 10 to 60% of itself, and typically moves a centre by 0.1 eV, or by 0.3 for an early metal's d and 0.7 for a metal's p."}, "notes": ["Our DFT code projects the states on free atoms' orbitals, made orthogonal by Löwdin's method, and our own script averages over energy, so counts and shares are approximate.", "A shell's centre is the mean energy of the middle 80% of its filled states, over all its element's atoms, and its marks are the means around their 10% and 90% points. Its count includes its share of the bonds, so a formally empty shell has one too.", "Energies are from the valence-band top, and states are counted down to −17 eV. A shell may have gaps between its marks, so its centre is a mean and needn't be a level. Weight in a distant band can pull a mark far out, and the centre too.", "The shares of the highest filled and the lowest empty state are means over any states that are degenerate with them. Those within 0.3 eV can differ, since a flatter band nearby can outweigh that state.", "The empty d shell of Cs isn't projected on, so the other atoms' shares take in part of that weight.", "These states are calculated without spin–orbit coupling, which would split Cs 5p and Rb 4p."], "caution": "Some of these results are doubtful; see the notes after them.", "values": {"filled_shells": {"Cs 5p": {"electrons_per_atom": 5.9, "centre_eV": -9.61, "lower_mark_eV": -10.1, "upper_mark_eV": -9.1}, "Rb 4p": {"electrons_per_atom": 6.0, "centre_eV": -12.0, "lower_mark_eV": -12.3, "upper_mark_eV": -11.7}, "P 3p": {"electrons_per_atom": 4.8, "centre_eV": -0.34, "lower_mark_eV": -0.9, "upper_mark_eV": -0.1}}, "shares_within_0.3_eV_of_the_valence_band_top_percent": {"P 3p": 88, "the rest": 12}, "shares_within_0.3_eV_of_the_conduction_band_bottom_percent": {"P 3p": 10, "the rest": 90}, "shares_of_the_highest_filled_state_percent": {"P 3p": 92, "the rest": 8}, "shares_of_the_lowest_empty_state_percent": {"the rest": 100}}, "structure": {"cell": {"a": 5.276, "c": 11.685}, "sites": [["Cs", "2d", "1/3", "2/3", 0.0987], ["Rb", "2d", "1/3", "2/3", 0.4179], ["Na", "2c", 0, 0, 0.268], ["P", "2d", "1/3", "2/3", 0.734]], "relaxed_in": "r²SCAN+rVV10", "starting_structure": "a guess, made by putting other elements into another crystal's structure, and relaxing or resizing it with learned potentials"}, "ground_state": {"method": "r²SCAN+rVV10", "program": "our DFT code", "energy_above_hull_meV_per_atom": 1, "magnetic_order": "none"}, "notes_on_the_results": {"notes": ["The highest energy at which Cs 5p holds most of the states is −9.19 eV, and the next band begins 1.25 eV above that. The highest energy at which Rb 4p holds most of the states is −11.69 eV, and the next band begins 1.45 eV above that.", "The rest of the states lies in shells that aren't named, such as most elements' outer s, or in no orbital, as between the atoms. At the conduction-band bottom it is so large that the named shells are a poor description. Most metals' empty p shells aren't projected on, so their neighbours' counts and shares take in part of that weight.", "The remaining notes are on the crystal's structure and ground state.", "At its size, the gap in r²SCAN+rVV10 is typically 20 to 40% too narrow, by our tests, and can be under half the real one."]}, "run_times": {"this_property": ["Our DFT code, r²SCAN+rVV10 single point with density of states (8 atoms, 147 k-points, 720-point k-mesh for the density of states): 13 s on 16 vCPUs (Intel Xeon)."]}}